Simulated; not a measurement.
{"formula": "Ca2AsBr", "space_group": "C2/c", "property": "orbital make-up of the electronic states", "method": {"name": "r²SCAN+rVV10, with Löwdin's projections of the states", "program": "our DFT code", "known_error": "In our tests on 61 crystals, our DFT code and VASP agreed within 0.05 eV on a centre and 1 point on a share nine times in ten, but another choice of orbitals often changes a share by 10 to 60% of itself, and typically moves a centre by 0.1 eV, or by 0.3 for an early metal's d and 0.7 for a metal's p."}, "notes": ["Our DFT code projects the states on free atoms' orbitals, made orthogonal by Löwdin's method, and our own script averages over energy, so counts and shares are approximate.", "A shell's centre is the mean energy of the middle 80% of its filled states, over all its element's atoms, and its marks are the means around their 10% and 90% points. Its count includes its share of the bonds, so a formally empty shell has one too.", "Energies are from the valence-band top, and states are counted down to −17 eV. A shell may have gaps between its marks, so its centre is a mean and needn't be a level. Weight in a distant band can pull a mark far out, and the centre too.", "The shares of the highest filled and the lowest empty state are means over any states that are degenerate with them. Those within 0.3 eV can differ, since a flatter band nearby can outweigh that state.", "The rest of the states lies in shells that aren't named, such as most elements' outer s, or in no orbital, as between the atoms. Most metals' empty p shells aren't projected on, so their neighbours' counts and shares take in part of that weight.", "The empty d shell of Ca is projected on for the shares, and not for the counts.", "The d shell of Ca is wide enough to take in part of the neighbours' states, so its weight in the filled states can be too high.", "These states are calculated without spin–orbit coupling, which would split Br 4p.", "The remaining notes are on the crystal's structure and ground state.", "The gap in r²SCAN+rVV10 is typically 20 to 30% too narrow, by our tests."], "values": {"filled_shells": {"As 4s": {"electrons_per_atom": 1.8, "centre_eV": -9.1, "lower_mark_eV": -9.4, "upper_mark_eV": -8.7}, "As 4p": {"electrons_per_atom": 5.0, "centre_eV": -0.93, "lower_mark_eV": -1.7, "upper_mark_eV": -0.3}, "Br 4p": {"electrons_per_atom": 5.7, "centre_eV": -4.67, "lower_mark_eV": -5.2, "upper_mark_eV": -4.1}}, "shares_within_0.3_eV_of_the_valence_band_top_percent": {"As 4p": 73, "Ca 3d": 23, "Br 4p": 1, "the rest": 2}, "shares_within_0.3_eV_of_the_conduction_band_bottom_percent": {"Ca 3d": 91, "As 4p": 1, "Br 4p": 1, "the rest": 7}, "shares_of_the_highest_filled_state_percent": {"As 4p": 73, "Ca 3d": 22, "Br 4p": 3, "the rest": 2}, "shares_of_the_lowest_empty_state_percent": {"Ca 3d": 93, "the rest": 7}}, "structure": {"cell": {"a": 8.496, "b": 16.811, "c": 7.428, "beta": 124.27}, "sites": [["Ca", "8f", 0.2055, 0.0632, 0.2176], ["Ca", "8f", 0.2331, 0.1882, 0.7175], ["As", "4e", 0, 0.194, 0.25], ["As", "4e", 0, 0.9316, 0.25], ["Br", "4e", 0, 0.4442, 0.25], ["Br", "4e", 0, 0.6801, 0.25]], "relaxed_in": "r²SCAN+rVV10", "starting_structure": "a guess, made by putting other elements into another crystal's structure, and relaxing or resizing it with learned potentials"}, "ground_state": {"method": "r²SCAN+rVV10", "program": "our DFT code", "energy_above_hull_meV_per_atom": 0, "magnetic_order": "none"}, "run_times": {"this_property": ["Our DFT code, r²SCAN+rVV10 single point with density of states, 2 runs (16 atoms, 4×4×4 k-mesh, 9×9×9 k-mesh for the density of states): 69 s to 1.8 min each on 16 vCPUs (Intel Xeon).", "Of these, the runs added for the analysis of the shells (methods run: r²SCAN+rVV10) used 18 vCPU-minutes.", "Of these, the runs added for the analysis of the band edges (methods run: r²SCAN+rVV10) used 28 vCPU-minutes.", "A calculation may also rest on runs that weren't added for it."]}}